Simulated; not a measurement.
{"series": "Light impurities in CoTi, at Co vacancies", "what_changes": "the guest", "about": "These values are gathered from the members' own records, and the series may have further members that aren't given here. A pair of members is compared in the methods that have both. The methods disagree on it if two put it in opposite orders, each by more than any stated margin, and it's otherwise too close to tell if one is within that margin. Signs are counted likewise. A percentage is null where the mean size is within the margin. Agreement between methods doesn't show that they're right.", "quantities": [{"quantity": "the static solution energy from the guest's element, with the removed atom going to its own pure element, in eV", "methods_and_checks": ["Calculated in VASP, in an ideal crystal, at r²SCAN's structures, which began from learned potentials' searches. The other methods are single points. We found no sound measurement for this sort of guest and host, so these values are unchecked."], "agreement": {"margin": 0.03, "all methods": {"on_each_pair's_order": {"agree": 17, "disagree": 3, "too_close_to_tell": 1}}}}, {"quantity": "the static binding energy of an interstitial guest to the vacancy, positive where they attract, in eV"}]}